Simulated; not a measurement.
{"material": "I4/mmm Pa(110) on F-43m CdSe(111)A", "family": "metals on semiconductors and insulators", "design": {"substrate": "CdSe F-43m", "film": "Pa", "fit": 1}, "method": "One abrupt interface between two stoichiometric slabs in vacuum, at 0 K, with the film strained to the substrate. Indices are on the axes of each space group's standard setting. Each crystal was relaxed beforehand in r²SCAN+rVV10 in VASP. The learned potential PET-MAD ranked its faces and endings, and with D3 chose the arrangement, and but for magnetic metals and some other magnets set the film's thinning and inner displacements and each slab's far face, which DFT holds as they are. r²SCAN+rVV10 in our DFT code (PAW, 480 eV, dipole correction) relaxed up to 6 Å on each side of the interface, and the same atoms of each slab alone, for up to three pairs of endings. The values are those of the pair with the highest work of separation less the cost of its two cuts, which is the potential's less what the bare slabs gain in DFT. Band edges are those of the unstrained bulk crystals in HSE06, plus any spin–orbit shift from r²SCAN in VASP, lined up by the atoms' potentials in each slab's middle, and followed to the interface along any field there.", "check_against_measurements": {"summary": "The barriers were compared with published measurements on 249 pairs, whatever face was measured and with a pair's two barriers related by its measured gap, and were 0.45 eV off for electrons and 0.53 for holes (root mean square), with the largest misses on wide gaps. Their differences between two substrates under one metal beat predicting none, though for electrons only narrowly without the gaps of over 5 eV, but those between two metals on one substrate didn't: they were 0.44 eV off against 0.38, though 70% of those measured at 0.2 eV or more had the right sign. The works were compared with those of 62 pairs, mostly from liquid drops on ceramics or glass and then raised by 28% (the median by which the solid metals' calculated surface energies exceed their liquids' measured surface tensions), and were 0.76 J/m² too high on average, most of all on nitrides, SiC and diamond, and their differences were worse than predicting none (1.04 against 0.54 J/m²). The dipole is unchecked. Where two metals' barriers were calculated to differ by 0.65 eV or more, the measured difference was typically a third of that, so a ranking of metals is the calculation's, and may not hold in real contacts. The 25 electron barriers that were calculated at 0.6 eV or less, with 1.5 eV or more for holes, were 0.5 eV too low on average. About a fifth of the library was added after this comparison: most of its magnets, ordered alloys and semimetals, every crystal of over 24 atoms, and those with Pr, Nd or a noble gas. Eleven electron barriers with those metals, seven of them Cr's, were then 0.77 eV off, or 0.43 without Cr on BN, which was 2.2 eV too low. Three more were stopped unfinished.", "properties": {"electron barrier": {"bar": "missed, with an error in a change of substrate of 0.63 eV, against a bar of 0.40 and 1.31 for predicting no change", "least_change_taken_as_resolved": "0.65 eV"}, "hole barrier": {"bar": "missed, with an error in a change of substrate of 0.80 eV, against a bar of 0.40 and 1.71 for predicting no change", "least_change_taken_as_resolved": "0.8 eV"}}, "failed": {"a barrier's change between two metals on one substrate": "an error of 0.44 eV, against a bar of 0.40 and 0.38 for predicting no change", "work of separation": "an error in a change of 1.04 J/m², against a bar of 0.45 and 0.54 for predicting no change"}}, "known_limit": "Against measurements of liquid metals on crystals with a gap, this method's works of separation did worse than predicting no change. They are those of ideal, clean faces, and can be many times the measured ones, above all on diamond, SiC and nitrides. Our DFT code often warns that a k-mesh, which is shifted off Γ, lacks the crystal's symmetry. For 107 bulk crystals with that warning, the HSE06 gaps were within 0.1 eV of VASP's. Its effect on the slabs is untested.", "warnings": ["Nothing tests how far the two crystals would react in time, or whether this interface could be grown. Other faces, endings or oxygen contents can give very different values."], "caution": "Some of these results are doubtful; see the notes after them.", "substrate": {"formula": "CdSe", "space_group": "F-43m", "lattice_lengths_A": [6.111, 6.111, 6.111], "face": "(111)A", "cells_in_the_ending": 4, "outer_planes_before_relaxing": "Cd₃, Se₄ at 0.9 Å", "on_the_relaxed_bare_face": "each element's outermost atom lies at a depth of 0.0 Å for Cd and 0.0 Å for Se", "hse06_gap_eV": 1.39, "r2scan_rvv10_gap_without_spin_orbit_coupling_eV": 1.01, "spin_orbit_coupling_included": true, "bare_ionisation_energy_eV": 5.53, "bare_electron_affinity_eV": 4.14}, "film": {"formula": "Pa", "space_group": "I4/mmm", "lattice_lengths_A": [3.911, 3.911, 3.18], "face": "(110)", "cells_in_the_ending": 1, "outer_planes_before_relaxing": "Pa, Pa at 2.8 Å", "note": "The lattice lengths are the unstrained crystal's, and the bare levels the strained film's.", "bare_work_function_eV": 3.6}, "fit": "7 cells of Pa(110) on 4 of CdSe(111)A, with [1-1-2] along [10-1], in 64.7 Å² and 91 atoms; the film is strained by +2.7% and +2.3% in the plane and −2.2% along its normal", "values": {"electron_barrier_eV": 0.07, "hole_barrier_eV": 1.32, "work_of_separation_J_per_m2": 1.58, "shortest_distance_across_A": 2.82, "interface_dipole_eV": -0.61}, "standard_errors": {"electron_barrier_eV": 0.2, "hole_barrier_eV": 0.2, "interface_dipole_eV": 0.2}, "definitions": {"electron_barrier_eV": "The substrate's conduction edge less the Fermi level.", "hole_barrier_eV": "The Fermi level less the substrate's valence edge.", "work_of_separation_J_per_m2": "The energy to part the interface into two relaxed slabs, with the film still strained.", "shortest_distance_across_A": "The shortest distance between an atom of the substrate and one of the film.", "interface_dipole_eV": "How far joining raises the film's levels against the substrate's, from where a common vacuum level puts them.", "standard_errors": "Rough allowances for tied endings, a field in a slab, charge in r²SCAN's bands or a semimetal's gap on the k-mesh. They aren't statistical, and leave out the method's own error."}, "search": ["the learned potential PET-MAD, with D3's dispersion, relaxed 32 placings of 2 pairs of endings, and has a work of separation of 2.20 J/m² for this one", "CdSe(111)A is made neutral by a partly filled outer plane, and ends, before relaxing and in 4 cells of its face, in Cd₃, Se₄ at 0.9 Å"], "other_endings": ["in the same DFT with CdSe ending in Se, Cd₄ at 2.6 Å, which ranks 0.27 J/m² behind: electron barrier −0.19 eV, hole barrier 1.58 eV, dipole −0.96 eV and work of separation 1.42 J/m², with a bare ionisation energy of 6.14 eV for CdSe and Pa–Se nearest across (its joined cell's furthest atom, of Pa, moved 1.87 Å; less sure, for charge in r²SCAN's own bands, a negative barrier, a rearranged joined cell, a rearranged bare slab and an unsettled relaxation)"], "bonding": "shortest distance across 2.82 Å (Pa–Se, the film's atom first); contacts within 1.17 times their covalent radii and 0.7 Å of both atoms' shortest: Pa–Se 18.6 per nm² at 2.82–3.13 Å, Pa–Cd 13.9 per nm² at 3.21–3.45 Å", "structure": {"cell_A": [[8.642, 0.0, 0.0], [-4.321, 7.484, 0.0], [0.0, 0.0, 50.4]], "symbols": "Cd Se Se Se Se Cd Cd Cd Cd Se Se Se Se Cd Cd Cd Cd Se Se Se Se Cd Cd Cd Cd Se Se Se Se Cd Cd Cd Cd Se Se Se Se Cd Cd Cd Cd Se Se Se Se Cd Cd Cd Cd Se Se Se Se Cd Cd Cd Pa Pa Pa Pa Pa Pa Pa Pa Pa Pa Pa Pa Pa Pa Pa Pa Pa Pa Pa Pa Pa Pa Pa Pa Pa Pa Pa Pa Pa Pa Pa Pa Pa Pa Pa", "substrate_atoms": 56, "positions_from_the_learned_potential_A": [[6.51, 1.25, 7.41], [2.17, 6.33, 8.43], [4.42, 2.44, 8.44], [-2.16, 6.24, 8.23], [-0.07, 2.45, 8.45], [-4.14, 7.38, 9.42], [-2.15, 3.95, 9.42], [-0.17, 7.38, 9.41], [2.19, 3.74, 9.12], [-4.32, 7.48, 12.04], [-2.16, 3.75, 12.04], [-0.0, 7.48, 12.04], [2.16, 3.74, 11.84], [2.16, 1.25, 12.86], [0.0, 4.99, 12.86], [6.48, 1.25, 12.86], [4.32, 4.99, 12.86], [2.16, 1.25, 15.5], [0.0, 4.99, 15.5], [6.48, 1.25, 15.5], [4.32, 4.99, 15.5], [4.32, 2.49, 16.38], [2.16, 6.24, 16.38], [0.0, 2.49, 16.38], [-2.16, 6.24, 16.38], [4.32, 2.49, 19.03], [2.16, 6.24, 19.03], [0.0, 2.49, 19.03], [-2.16, 6.24, 19.03], [-2.16, 3.74, 19.91], [0.0, -0.0, 19.91], [2.16, 3.74, 19.91], [-0.0, 7.48, 19.91], [-2.16, 3.74, 22.56], [0.0, -0.0, 22.56], [2.16, 3.74, 22.56], [-0.0, 7.48, 22.56], [0.0, 4.99, 23.44], [2.16, 1.25, 23.44], [4.32, 4.99, 23.44], [6.48, 1.25, 23.44], [-0.06, 4.95, 26.04], [2.21, 0.99, 26.05], [4.3, 4.97, 26.18], [6.57, 1.23, 26.15], [2.07, 6.2, 26.92], [4.28, 2.42, 26.75], [-2.13, 5.64, 27.61], [0.15, 2.5, 26.98], [0.89, 6.16, 29.53], [4.43, 1.93, 29.73], [4.22, 5.44, 30.37], [-0.38, 1.29, 30.99], [6.68, 3.38, 29.49], [1.83, 0.7, 28.77], [0.99, 3.43, 29.49], [-0.94, 5.52, 42.99], [0.31, 6.57, 40.36], [-0.91, 5.51, 37.71], [-0.13, 6.49, 34.41], [-0.94, 3.31, 32.88], [2.77, 1.25, 42.99], [4.02, 2.3, 40.36], [2.8, 1.23, 37.71], [4.39, 2.02, 34.76], [-1.57, 6.04, 30.97], [2.15, 4.45, 42.99], [3.4, 5.51, 40.36], [2.18, 4.44, 37.71], [3.31, 5.5, 35.18], [2.39, 1.64, 31.83], [5.85, 0.18, 42.99], [7.1, 1.23, 40.36], [5.88, 0.17, 37.71], [7.0, 0.88, 35.13], [1.85, 5.14, 32.14], [5.24, 3.39, 42.99], [-2.16, 4.44, 40.36], [5.27, 3.37, 37.71], [-2.15, 4.46, 35.13], [5.78, 0.39, 31.78], [4.62, 6.59, 42.99], [1.55, 0.16, 40.36], [4.65, 6.58, 37.71], [1.55, 0.37, 35.17], [4.49, 3.45, 32.35], [-0.32, 2.32, 42.99], [0.93, 3.37, 40.36], [-0.29, 2.3, 37.71], [1.14, 3.18, 34.85], [-3.66, 6.75, 32.74]], "relaxed_positions_A": [[6.51, 1.25, 7.41], [2.17, 6.33, 8.43], [4.42, 2.44, 8.44], [-2.16, 6.24, 8.23], [-0.07, 2.45, 8.45], [-4.14, 7.38, 9.42], [-2.15, 3.95, 9.42], [-0.17, 7.38, 9.41], [2.19, 3.74, 9.12], [-4.32, 7.48, 12.04], [-2.16, 3.75, 12.04], [-0.0, 7.48, 12.04], [2.16, 3.74, 11.84], [2.16, 1.25, 12.86], [0.0, 4.99, 12.86], [6.48, 1.25, 12.86], [4.32, 4.99, 12.86], [2.16, 1.25, 15.5], [0.0, 4.99, 15.5], [6.48, 1.25, 15.5], [4.32, 4.99, 15.5], [4.32, 2.49, 16.38], [2.16, 6.24, 16.38], [0.0, 2.49, 16.38], [-2.16, 6.24, 16.38], [4.32, 2.49, 19.03], [2.16, 6.24, 19.03], [0.0, 2.49, 19.03], [-2.16, 6.24, 19.03], [-2.16, 3.74, 19.91], [0.0, 0.0, 19.91], [2.16, 3.74, 19.91], [0.0, 7.48, 19.91], [-2.16, 3.74, 22.56], [0.0, 0.0, 22.56], [2.16, 3.74, 22.56], [0.0, 7.48, 22.56], [0.0, 4.99, 23.44], [2.16, 1.25, 23.44], [4.32, 4.99, 23.44], [6.48, 1.25, 23.44], [-0.01, 5.01, 26.04], [2.24, 1.14, 26.05], [4.23, 5.03, 26.12], [6.52, 1.28, 26.14], [2.08, 6.29, 27.11], [4.31, 2.52, 26.94], [-2.14, 6.19, 27.18], [0.11, 2.5, 27.01], [0.43, 6.49, 29.62], [3.86, 2.49, 29.71], [3.73, 5.84, 29.94], [-1.51, 1.57, 29.96], [6.31, 4.26, 29.2], [1.27, 0.67, 29.19], [0.88, 3.63, 29.41], [-1.13, 5.48, 42.66], [0.12, 6.53, 40.03], [-1.1, 5.47, 37.39], [-0.5, 7.08, 34.53], [-1.06, 3.31, 32.17], [2.57, 1.2, 42.66], [3.82, 2.25, 40.03], [2.6, 1.19, 37.39], [3.24, 2.74, 34.68], [-1.72, 6.37, 31.62], [1.96, 4.41, 42.66], [3.21, 5.46, 40.03], [1.99, 4.4, 37.39], [2.61, 5.98, 34.64], [2.06, 2.13, 32.12], [5.66, 0.13, 42.66], [6.91, 1.18, 40.03], [5.69, 0.12, 37.39], [6.32, 1.72, 34.64], [1.47, 5.34, 32.05], [5.04, 3.34, 42.66], [-2.35, 4.39, 40.03], [5.07, 3.33, 37.39], [-2.98, 4.94, 34.56], [5.06, 0.97, 31.84], [4.43, 6.55, 42.66], [1.35, 0.11, 40.03], [4.46, 6.54, 37.39], [0.8, 0.6, 34.69], [4.54, 4.15, 32.06], [-0.51, 2.27, 42.66], [0.74, 3.32, 40.03], [-0.48, 2.26, 37.39], [0.15, 3.83, 34.68], [-4.66, 7.56, 32.19]], "largest_force_eV_per_A": 0.166}, "notes_on_the_results": {"warnings": ["CdSe's bare levels, and so the dipole, are those of its partly filled plane, and may be far from a real surface's. So may the line-up, where the crystals hardly bond.", "The Fermi level has reached r²SCAN's own conduction band, whose carriers hold it back, so the barriers are less sure. The edges are read just behind the relaxed atoms.", "The joined cell has rearranged, moving an atom of Cd in CdSe by 3.4 Å and an atom of Pa in Pa by 1.2 Å, and another search could end elsewhere.", "Relaxation hadn't settled in the joined cell (0.17 eV/Å)."]}, "run_times": ["structure search with the learned potential PET-MAD and D3 (91 atoms): 186 s on 16 vCPUs (AMD EPYC).", "r²SCAN+rVV10 potentials and edges of a bulk crystal in our DFT code (2 atoms): 6 s on 16 vCPUs (Intel Xeon).", "HSE06 band edges of a bulk crystal in our DFT code (2 atoms): 11 s on 16 vCPUs (Intel Xeon).", "r²SCAN+rVV10 relaxation of a slab in our DFT code, 7 runs (35 to 91 atoms): 710 to 4,530 s each on 16 vCPUs (Intel Xeon).", "r²SCAN+rVV10 single point of a slab in our DFT code, 3 runs (35 to 91 atoms): 238 to 5,680 s each on 16 vCPUs (AMD EPYC, Intel Xeon).", "r²SCAN+rVV10 relaxation of a slab in our DFT code, 2 runs (56 atoms): 38 to 142 s each on 16 vCPUs (AMD EPYC, Intel Xeon).", "r²SCAN+rVV10 single point of a slab in our DFT code, 2 runs (56 atoms): 93 to 106 s each on 16 vCPUs (AMD EPYC, Intel Xeon)."]}